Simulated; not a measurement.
{"property": "how strain changes a point defect's energies", "host": "monoclinic ZrO2", "formula": "ZrO2", "defect": "La on a site of Zr paired with Y on a site of Zr", "symbol": "La_Zr–Y_Zr", "method": "Plane-wave PAW DFT, in a supercell of 144 sites with one k-point away from Γ, Gaussian smearing of 0.01 eV and no symmetry, at 0 K and without vibrations, dispersion or spin–orbit coupling. Each charge starts from its own lowest site, structure and spin, which a search of many sites, rebonded shapes and random moves had found in r²SCAN and HSE06, without strain and with an older build. HSE06 relaxed the atoms to 0.005 eV/Å without strain, and to 0.01 at each strain of the series. DD-r²SCAN and r²SCAN each moved the atoms again, without strain. Each method has its own lattice and elastic constants, and its cutoff's middle is 510 eV in HSE06, 570 eV in DD-r²SCAN and 570 eV in r²SCAN. DD-r²SCAN is a dielectric-dependent global hybrid on r²SCAN, whose 20.6% of exact exchange is the inverse of r²SCAN's optical permittivity. Each relaxed cell was searched for lower electronic states. A strained one starts from the unstrained structure and magnetic order, so another form may come lower under strain. Dipoles come from the stress less the perfect supercell's, averaged over the defect's own symmetry. Charged formation energies have Kumagai and Oba's correction, with r²SCAN's static permittivity and its slope in the strain. Their dipoles take the band edge's own slope, in place of the program's estimated offset.", "known_error": "Against measurements, and as a share of their mean size, HSE06 missed the volumes of 12 dopants in Si, Ge, GaAs and diamond by 20% on average, the pressure shifts of 16 levels in Si, Ge, GaAs and InP by 19%, and the traceless dipoles of 6 defects in Si and diamond by 26%, with every clear sign right. Most of those levels' shifts are largely the band's own. No other host was checked, and so no oxide or nitride.", "definitions": "Strain and stress are positive in tension. The conventional cell's a lies along x and its b in the plane of x and y, and tensors are listed as xx, yy, zz, yz, xz and xy. The elastic dipole is minus the formation energy's slope in the strain, with the atoms' chemical potentials fixed. The relaxation volume is that energy's slope in the pressure, where 1 Å³ is 6.24 meV/GPa. It's the crystal's change of volume at a fixed number of sites. An atom's listed neighbours are only its nearest, and may leave out bonds that are over about a tenth longer. A charged defect's values depend on where its electrons go, and have the Fermi level tied to the valence band's top unless they name the conduction band. Where a strain splits either edge, dipoles and slopes take its mean, while the series takes the highest valence state and the lowest conduction one. Under biaxial strain the crystal is a film on the named plane with a free face, and under uniaxial stress a bar along the named direction with free sides, both by linear elasticity. The values hold only for the printed form and its copies under the host's symmetry. Any form on an unlike site or along an unlike bond wasn't strained, though it can lie close in energy and have slopes of the other sign.", "notes": ["At the charge -2: In the search this pair lay above its separated parts at every Fermi level, so it isn't bound, and would last only while they can't move.", "By the search it can also take the charge +1 and +2, at which it wasn't strained.", "At a biaxial strain of -2% in HSE06, the charge -2 may have changed its form, as an atom moved 0.31 Å."], "host_crystal": {"space_group": "P2_1/c", "a_b_c_Å": {"HSE06": [5.15, 5.197, 5.323], "DD-r²SCAN": [5.135, 5.199, 5.305], "r²SCAN": [5.153, 5.225, 5.33]}, "β_in_HSE06_degrees": 99.6, "volume_per_atom_Å3": {"HSE06": 11.71, "DD-r²SCAN": 11.65, "r²SCAN": 11.8}, "bulk_modulus_GPa": {"HSE06": 203, "DD-r²SCAN": 185, "r²SCAN": 176}, "elastic_constants_in_HSE06_GPa": {"C11": 344, "C12": 177, "C13": 107, "C15": 45, "C22": 393, "C23": 170, "C25": -6, "C33": 293, "C35": 1, "C44": 87, "C46": -10, "C55": 92, "C66": 130}, "band_gap_eV": {"HSE06": 5.3, "DD-r²SCAN": 6.02, "r²SCAN": 4.15}, "gap_under_pressure_meV_per_GPa": {"HSE06": -3.6, "DD-r²SCAN": 1.9, "r²SCAN": 0.8}, "dipole_to_add_per_unit_charge_for_the_conduction_band_in_HSE06_eV": [0.1, 3.7, -3.5, 0.0, -2.1, 0.0]}, "states": [{"charge": 0, "net_spin_μB": 0, "structure_in_HSE06": {"point_group_within_0.1_Å": "1", "in_words": "One Y has 6 O at 2.12 to 2.30 Å and 1 O at 2.46 Å, and lies 0.33 Å from a site of Zr, which in the perfect crystal has 7 neighbours at a mean 2.15 Å. One La has 7 O at 2.23 to 2.58 Å, and lies 0.27 Å from a site of Zr, which in the perfect crystal has 7 neighbours at a mean 2.15 Å. The host's other largest moves are O by 0.88 Å and Zr by 0.32 Å.", "nearest_atoms_Å": ["Y 1.39 1.35 -0.26", "La -1.38 -1.35 0.26", "O -0.60 2.08 -0.35", "O 2.58 2.75 -1.37", "O 0.99 -0.50 0.84", "O 2.11 2.61 1.41", "O 0.41 0.24 -1.94", "O -0.29 -3.16 -0.45", "O -2.40 0.09 -1.22", "O 2.98 -0.06 -1.15", "O -0.77 -2.20 2.39", "O -2.76 0.15 1.57", "O 2.25 -0.14 1.50", "O -2.70 -2.59 -1.39", "O -3.16 -2.66 1.36", "Zr 0.89 -1.21 2.82"]}, "Bader_charges_and_volumes_in_HSE06": "Y +2.25 e and 11.5 Å³; La +2.20 e and 17.1 Å³; the perfect host's O -1.36 e and 12.7 Å³; the perfect host's Zr +2.73 e and 9.8 Å³", "elastic_dipole_eV": {"HSE06": [24.3, 31.6, 24.0, 0.0, 3.0, -3.5], "DD-r²SCAN": [23.3, 31.6, 21.4, 0.0, 4.0, -3.4], "r²SCAN": [22.2, 30.5, 20.5, 0.0, 3.7, -3.2]}, "relaxation_volume_Å3": {"HSE06": 19.4, "DD-r²SCAN": 18.3, "r²SCAN": 18.6}, "slopes_of_the_formation_energy": {"meV_per_%_of_biaxial_strain": {"(0 0 1)": {"HSE06": -319, "DD-r²SCAN": -319, "r²SCAN": -307}}, "meV_per_%_of_strain_under_uniaxial_stress": {"[1 0 0]": {"HSE06": -69, "DD-r²SCAN": -65, "r²SCAN": -62}}}}, {"charge": -2, "net_spin_μB": 0, "structure_in_HSE06": {"point_group_within_0.1_Å": "1", "in_words": "One Y has 7 O at 2.14 to 2.35 Å, and lies on a site of Zr, which in the perfect crystal has 7 neighbours at a mean 2.15 Å. One La has 7 O at 2.26 to 2.44 Å, and lies on a site of Zr, which in the perfect crystal has 7 neighbours at a mean 2.15 Å.", "nearest_atoms_Å": ["La -1.14 -1.29 -0.19", "Y 1.15 1.29 0.20", "O 2.96 2.37 0.55", "O 2.32 -0.39 -0.57", "O -3.10 -0.24 -0.62", "O -0.41 0.20 1.42", "O 0.38 2.82 -1.28", "O -2.37 -3.06 0.55", "O 1.99 0.48 2.18", "O 0.06 0.26 -1.59", "O -0.08 2.87 1.44", "O -1.97 -2.09 -2.30", "O 0.54 -2.59 -1.33", "O 0.08 -2.51 1.53"]}, "Bader_charges_and_volumes_in_HSE06": "Y +2.26 e and 11.6 Å³; La +2.17 e and 16.3 Å³", "elastic_dipole_eV": {"HSE06": [33.5, 28.9, 20.4, -0.6, 3.0, 0.9], "DD-r²SCAN": [33.9, 29.4, 20.4, -0.6, 3.7, 0.9], "r²SCAN": [32.0, 27.7, 19.1, -0.6, 3.6, 0.8]}, "relaxation_volume_Å3": {"HSE06": 20.7, "DD-r²SCAN": 21.8, "r²SCAN": 21.7}, "relaxation_volume_with_the_Fermi_level_at_the_conduction_band_Å3": {"HSE06": 21.8, "DD-r²SCAN": 21.2, "r²SCAN": 21.5}, "slopes_of_the_formation_energy": {"meV_per_%_of_biaxial_strain": {"(0 0 1)": {"HSE06": -418, "DD-r²SCAN": -413, "r²SCAN": -391}}, "meV_per_%_of_strain_under_uniaxial_stress": {"[1 0 0]": {"HSE06": -177, "DD-r²SCAN": -183, "r²SCAN": -172}}}}], "levels": [{"transition": "(0/-2)", "notes": ["These charges' lowest forms are different centres, on unlike sites, along unlike axes or with their parts exchanged. So this level and its shifts hold only if the defect can move from one to the other."], "above_the_valence_band_eV": {"HSE06": 1.11, "DD-r²SCAN": 1.41, "r²SCAN": 0.32}, "growth_of_its_distance_from_the_valence_band_meV_per_GPa": {"HSE06": 4, "DD-r²SCAN": 11, "r²SCAN": 10}, "growth_of_its_distance_from_the_conduction_band_meV_per_GPa": {"HSE06": -8, "DD-r²SCAN": -9, "r²SCAN": -9}}], "agreement_of_the_methods": "Each of the defect's volumes and slopes has 3 methods. Of the 9 that aren't close to zero, they agree on every sign, and their range is a median 6% of the largest size. They agree on the order of the charges' volumes.", "series_in_HSE06": {"hydrostatic_pressure": {"volume_change_%": [-1.5, 0.0, 1.5], "pressure_GPa": [2.91, 0.0, -3.05], "band_gap_eV": [5.294, 5.296, 5.311], "charge_0": {"change_in_formation_energy_meV": [347, 0, -382], "mean_distance_from_Y_to_its_6_nearest_O_Å": [2.197, 2.203, 2.21], "mean_distance_from_La_to_its_6_nearest_O_Å": [2.369, 2.374, 2.379]}, "charge_-2": {"change_in_formation_energy_meV": [396, 0, -400], "mean_distance_from_Y_to_its_7_nearest_O_Å": [2.252, 2.262, 2.274], "mean_distance_from_La_to_its_7_nearest_O_Å": [2.351, 2.359, 2.37]}, "(0/-2)_between_different_centres_above_the_valence_band_eV": [1.13, 1.106, 1.097]}, "biaxial_strain_on_(0 0 1)": {"strain_%": [-2.0, -1.0, 0.0, 1.0, 2.0], "stress_GPa": [-8.19, -4.09, 0.0, 3.97, 7.74], "volume_change_per_unit_strain": 1.05, "band_gap_eV": [5.553, 5.396, 5.296, 5.226, 5.17], "rise_of_the_valence_top_beyond_its_mean_slope_meV": [-42, -12, 0, -10, -36], "charge_0": {"change_in_formation_energy_meV": [571, 310, 0, -324, -656], "mean_distance_from_Y_to_its_6_nearest_O_Å": [2.178, 2.191, 2.203, 2.214, 2.226], "mean_distance_from_La_to_its_6_nearest_O_Å": [2.365, 2.372, 2.374, 2.377, 2.382]}, "charge_-2": {"change_in_formation_energy_meV": [812, 435, 0, -399, -762], "mean_distance_from_Y_to_its_7_nearest_O_Å": [2.252, 2.255, 2.262, 2.27, 2.278], "mean_distance_from_La_to_its_7_nearest_O_Å": [2.349, 2.351, 2.359, 2.368, 2.377]}, "(0/-2)_between_different_centres_above_the_valence_band_eV": [1.226, 1.168, 1.106, 1.068, 1.053]}, "uniaxial_stress_along_[1 0 0]": {"strain_%": [-1.0, 0.0, 1.0], "stress_GPa": [-2.3, 0.0, 2.43], "volume_change_per_unit_strain": 0.47, "band_gap_eV": [5.296, 5.296, 5.285], "charge_0": {"change_in_formation_energy_meV": [60, 0, -77], "mean_distance_from_Y_to_its_6_nearest_O_Å": [2.201, 2.203, 2.204], "mean_distance_from_La_to_its_6_nearest_O_Å": [2.373, 2.374, 2.375]}, "charge_-2": {"change_in_formation_energy_meV": [175, 0, -184], "mean_distance_from_Y_to_its_7_nearest_O_Å": [2.261, 2.262, 2.265], "mean_distance_from_La_to_its_7_nearest_O_Å": [2.358, 2.359, 2.361]}, "(0/-2)_between_different_centres_above_the_valence_band_eV": [1.163, 1.106, 1.053]}}, "run_times": ["HSE06 relaxation and search for lower states of the perfect supercell, in the DFT code (144 atoms): 37 s on one H200.", "HSE06 relaxation and search for lower states, in the DFT code, 2 runs (144 atoms): 36 to 42 s each on one H100.", "HSE06 relaxations and searches for lower states under strain of the perfect supercell, in the DFT code, 2 runs (144 atoms): 54 to 107 s each on one H100.", "HSE06 relaxations and searches for lower states under strain of the perfect supercell, in the DFT code (144 atoms): 51 s on one H200.", "HSE06 relaxations and searches for lower states under strain, in the DFT code, 2 runs (144 atoms): 213 to 232 s each on one H100.", "DD-r²SCAN relaxation and search for lower states of the perfect supercell, in the DFT code (144 atoms): 49 s on one H200.", "DD-r²SCAN relaxation and search for lower states, in the DFT code, 2 runs (144 atoms): 45 to 49 s each on one H100.", "r²SCAN relaxation and search for lower states of the perfect supercell, in the DFT code (144 atoms): 147 s on 8 vCPUs (AMD EPYC).", "r²SCAN relaxation and search for lower states, in the DFT code, 2 runs (144 atoms): 253 to 313 s each on 8 vCPUs (AMD EPYC 9755)."]}